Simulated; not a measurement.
{"property": "local vibrational modes of a defect", "host": "cubic BN", "formula": "BN", "defect": "C on a site of N paired with a vacancy of B", "symbol": "C_N–v_B", "charge": "-2", "space_group_of_the_host": "F-43m", "series": ["Local modes of C on a site of N paired with another defect, in cubic BN", "Local modes of C_N–v_B in cubic BN, by charge", "Local modes of C_N–v_B(-2) across hosts"], "method": "Every value is calculated by DFT, and not measured, in the plane-wave PAW program VASP 6.6.1, and is in the meta-GGA r²SCAN unless it's under another method's name. The cell has 96 sites, on the lattice of r²SCAN in our DFT code, with one mean-value k-point, a cutoff of 500 eV and the PAW files B_GW, C_GW_new and N_GW_new. Its charge has a uniform background, and its forces no correction for that. Each run began with a rough one in PBEsol, from neutral atoms, whose mismatch in charge can set off a BRMIX warning there. The form and spin that it starts from were the lowest at this charge in HSE06, in a search of many sites, shapes and spins in our DFT code, on an earlier build, in which this charge is stable for some Fermi levels. That leaves out states whose carrier spreads into the host's bands. Such a search misses a lower form in about 4% of cases. r²SCAN relaxed that start, and moved the light atom (C#1) by ±0.02 Å along three axes. The other force constants began as the perfect supercell's in r²SCAN, with guessed springs for new bonds. Those that a local mode needs were then calculated, by further moves along it, until at least 95% of it lay along calculated moves. That analysis is by our own code. To compare methods, the screened hybrid HSE06 and the GGAs PBEsol and RPBE were each set to relax the defect in that cell, and to move one light atom there along its stiffest axis. All keep that one lattice. Each method's own would change its values. There is no dispersion term, spin–orbit coupling, temperature or zero-point expansion of the lattice.", "lab_check": "For modes of heavier atoms, r²SCAN passed a check against 45 measured lines in semiconductors, with none in an oxide. It found no mode for one. Its harmonic values of the rest were 2.0% off on average and 9% at worst, and its changes between defects in one host were 8% off, with the right sign in 269 of the 270 that were over 3%. HSE06 was about 2% off, and PBEsol and RPBE 3 to 4% too low. Over both H and heavier atoms, 45 isotope shifts were 4.6% off. Most of the measured lines were read in abstracts, reviews and tables, and no mode in a gap of the host's bands was among them.", "known_error": "In 95 defects in oxides, nitrides and other crystals with wide gaps, a cell of about twice this size changed local modes by 0.5% on average and 2.6% at most, but for one that relaxed otherwise. A 2×2×2 k-mesh changed those of about 120 defects by 0.2% on average and 3% at most. Harder PAW files at 950 eV changed 115 defects' modes by 0.5% on average and 7% at most. Moving every atom changed three defects' by at most 0.2%. A mode near a band's edge can count as local in one cell and not in another, and one can be missed if it's weakly localised, above all in a gap, or if it lies mostly on a displaced neighbour. Under 1,000 cm⁻¹ HSE06's values, which come from its forces, are now and then rough. ", "definitions": "A local mode here lies outside the perfect crystal's phonon bands (over 1% above their top, or in a gap and 2.5% clear of them), and has at least 30% of its kinetic energy on the light atoms and their neighbours. The defect's other atoms may have modes of their own, which are given apart, and only where they were calculated and lie over 2% above the bands. The point group is that of the atoms within about 3 Å of the defect, to 0.05 Å. Modes that it makes degenerate are given as one, at their mean, since the cell's shape and its k-points can split them, and can lower the point group too. Wavenumbers are harmonic unless they're called anharmonic, and are for each element's commonest isotope. Whether a mode shows in infrared absorption or Raman scattering isn't calculated. A light atom's force constants and own wavenumbers are with every other atom held, along its three principal axes, and aren't lines of a spectrum. Its quartiles are those of the wavenumbers among which its kinetic energy along that axis is shared once all atoms move. Inside the host's bands these are rough, since they rest mostly on the perfect crystal's force constants, and are no sharp lines. A small v is a vacancy.", "structure_in_r²SCAN": {"shape": "One C lies on a 4-fold site of N, with 3 B at 1.55 Å. A 4-fold site of B is empty, 1.68 Å from the C.", "point_group": "C3v", "atoms_Å": {"C#1": "0.000 0.000 0.000", "B#2": "-1.013 0.827 0.829", "B#3": "0.821 -1.029 0.819", "B#4": "0.829 0.824 -1.025"}, "largest_force_left_eV/Å": 0.003}, "electrons_in_r²SCAN": {"net_spin_μB": 0, "least_gap_within_one_spin_at_the_k_point_eV": 1.01, "energies_of_other_net_spins_above_it_unrelaxed_eV": {"2 μB": 0.82}}, "top_of_the_host's_phonon_bands_in_r²SCAN": "1312 cm⁻¹, from the force constants of a perfect cell of 216 sites. Those lack the long-range field of the longest longitudinal optical waves, which may lie higher, or in a gap. Without that field a gap among the optical bands can also close, and a mode in it then isn't listed.", "local_modes": "In r²SCAN none was found about C#1, whose motion is shared among the host's own modes, or only weakly localised.", "light_atoms_in_r²SCAN": [{"atom": "C#1", "neighbours_Å": {"B#2": 1.548, "B#3": 1.55, "B#4": 1.554}, "principal_axes": [{"axis": "0.78 -0.59 -0.20", "force_constant_eV/Å²": 42.3, "own_wavenumber_cm⁻¹": 979, "quartiles_cm⁻¹": [620, 1050, 1230]}, {"axis": "0.22 0.57 -0.79", "force_constant_eV/Å²": 41.5, "own_wavenumber_cm⁻¹": 970, "quartiles_cm⁻¹": [610, 990, 1200]}, {"axis": "-0.58 -0.57 -0.57", "force_constant_eV/Å²": 15.1, "own_wavenumber_cm⁻¹": 585, "quartiles_cm⁻¹": [390, 510, 680]}]}], "own_wavenumber_of_C#1_along_its_stiffest_axis": {"by_method_cm⁻¹": {"r²SCAN": 979, "HSE06": 977, "PBEsol": 955, "RPBE": 966}, "methods'_range_as_%_of_their_mean": 2.5}, "bonds_by_method_Å": {"mean from C#1 to B#2, B#3 and B#4": {"r²SCAN": 1.551, "HSE06": 1.558, "PBEsol": 1.556, "RPBE": 1.554}}, "host_crystal": {"primitive_cell_Å": ["1.8049 -1.8049 0.0000", "-1.8049 0.0000 -1.8049", "1.8049 1.8049 0.0000"], "supercell_matrices": {"96 sites": [[2, -2, 0], [4, 3, 3], [-2, 1, 3]]}}, "run_times": ["r²SCAN relaxation, force constants and local modes, in VASP, in the small cell (95 atoms): 699 s on 16 vCPUs (Intel Xeon).", "HSE06 relaxation and displacements, in VASP, in the small cell (95 atoms): 660 s on 16 vCPUs (Intel Xeon).", "PBEsol relaxation and displacements, in VASP, in the small cell (95 atoms): 131 s on 16 vCPUs (Intel Xeon).", "RPBE relaxation and displacements, in VASP, in the small cell (95 atoms): 164 s on 16 vCPUs (AMD EPYC).", "r²SCAN single point at another spin, in VASP, in the small cell (95 atoms): 131 s on 16 vCPUs (AMD EPYC)."]}